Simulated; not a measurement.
{"property": "ideal shear strength", "host": "Pt", "host_structure": "fcc", "load": "shear on (1 1 0) along [1 -1 0]", "series": ["Ideal strengths of fcc Pt", "The ideal strength of fcc crystals in shear on (1 1 0) along [1 -1 0]"], "definition": "The crystal's (1 1 0) planes, whose normal is z, are sheared evenly towards [1 -1 0], which is x, with its atoms and the other five stresses relaxed. The ideal strength is the first peak of the true stress against the engineering strain, along a path that keeps the cell's periodicity and the symmetry that the load leaves. It is an upper bound for a crystal with no defects, and real ones usually fail far below it.", "method": "r²SCAN, PBEsol and RPBE each relaxed the crystal and followed its own path, in VASP 6.6.1 (a patched build), in a cell of 1 atom with 17,576 k-points and Methfessel–Paxton smearing of 0.16 eV. All values are from plane waves to 600 eV and the PAW dataset Pt_sv_GW. Stresses were corrected for the basis's Pulay stress. An optimiser of ours relaxed whatever the load's symmetry leaves free, until what was left should change the stress by about 1% or 0.02 GPa, though a point, even the peak, can be some 6% high where the crystal is about to give way. The highest point was then nudged, within that symmetry, and relaxed again more tightly. A fall of under 2% or 0.12 GPa isn't counted as a peak. The peak is the highest calculated point, so its strain can be off by half a step, and its stress can be about 2% low. The runs had no spin, and at the highest stress a start from parallel moments found no lower state. r²SCAN's path was tested near its highest stress, and further back if it was unstable there. The test took the phonons by finite displacements (Phonopy), at the 32 wavevectors of a supercell of 32 atoms with 160 k-points, and long waves in every direction from the elastic constants under that stress. It misses instabilities at other wavevectors, and any that has healed by that strain. Wavevectors are in the conventional cell's reciprocal vectors. There is no spin–orbit coupling, zero-point motion or temperature.", "known_errors": "On the cases calculated so far, the main method missed its check against published measurements, most of them taken from abstracts or at second hand: a crystal's lowest limit in shear differed from the stress at an indenter's first pop-in by 38% (1.9 GPa) at the median of 22 crystals, and was the higher in 12, and the order was right in 83% of the pairs whose measurements differ by over 30%. In a sample of cases, a finer k-mesh with less smearing moved most peaks by under 1%, but several metals' by up to 7%. Where a curve pauses, the mesh can also decide whether that pause counts as the first peak, and so change the value severalfold. Single points in a second code, our DFT code, on the same structures gave most peak stresses within 2%, and all over 1 GPa within 6%. A metal's first slope is less certain than its peak. ", "doubts": ["r²SCAN gives the unstrained Pt moments of up to 0.41 μB, which lower it by 3 meV an atom. It isn't a ferromagnet, so that was taken as the functional's error, and its own atoms were given no moments.", "Some of these results are doubtful; see the notes after them."], "peak_stress_GPa": {"r2SCAN": 4.04, "PBEsol": 4.8, "RPBE": 3.69}, "agreement": "The methods span 1.11 GPa, or 27% of their mean size.", "strain_at_the_peak_percent": {"r2SCAN": 21.0, "PBEsol": 21.0, "RPBE": 21.0}, "how_the_path_ends": {"r2SCAN, PBEsol and RPBE": "The stress passes through a smooth peak."}, "earlier_instability": "In r²SCAN the path becomes unstable at about 5.1% strain and 1.89 GPa, which is 47% of its highest stress, by a long elastic wave that runs along about (0, -1, 0) in x, y and z and moves the atoms along (0.7, 0, 0.7). Beyond that the crystal would leave this path. It may fail there, or turn into a less symmetric form that carries more, which wasn't followed.", "peak_stress_over_modulus_under_this_load_r2SCAN": 0.094, "unstrained_crystal": {"space_group": "Fm-3m (225)", "conventional_cell_to_which_the_indices_refer": {"r2SCAN": {"a_ang": 3.94}, "PBEsol": {"a_ang": 3.918}, "RPBE": {"a_ang": 3.993}}, "modulus_under_this_load_from_the_elastic_constants_r2SCAN_GPa": 43, "the_same_from_a_parabola_through_the_path's_first_three_points_r2SCAN_GPa": 43, "structure_r2SCAN": {"cell_ang": [[-1.393, -1.97, 1.393], [1.393, -1.97, 1.393], [0.0, 0.0, 2.786]], "atoms_ang": ["Pt 0.000 0.000 0.000"]}}, "path_r2SCAN": {"columns": ["strain_percent", "stress_GPa", "energy_meV_per_atom", "volume_change_percent", "strain_along_z_percent", "the_Pt–Pt_bond_that_stretches_most_ang"], "rows": ["0.0 | 0.0 | 0.0 | 0.0 | 0.0 | 2.786", "1.4 | 0.59 | 0.4 | 0.0 | 0.0 | 2.796", "3.5 | 1.43 | 2.4 | 0.0 | -0.1 | 2.813", "7.0 | 2.46 | 9.2 | 0.2 | -0.5 | 2.845", "10.5 | 2.84 | 18.4 | 0.3 | -1.2 | 2.88", "14.0 | 3.14 | 28.7 | 0.5 | -1.9 | 2.918", "17.5 | 3.66 | 40.5 | 0.7 | -2.7 | 2.956", "19.2 | 3.92 | 47.2 | 0.8 | -3.1 | 2.975", "20.1 | 4.01 | 50.7 | 0.8 | -3.3 | 2.985", "21.0 | 4.04 | 54.3 | 0.9 | -3.6 | 2.994", "22.8 | 4.01 | 61.5 | 0.9 | -4.1 | 3.015", "24.5 | 3.79 | 68.5 | 1.0 | -4.6 | 3.035"]}, "tests_of_stability_r2SCAN": {"columns": ["strain_percent", "lowest_phonon", "stiffness_of_the_softest_long_wave_GPa"], "rows": ["3.5 | 1.98 THz at q = (0, 0.5, -0.5) | 16.2", "7.0 | 1.67 THz at q = (0.5, 0, 0) | -20.2", "14.0 | 0.50 THz at q = (0, 0, 0.5) | -63.4", "19.2 | 0.89i THz at q = (0, 0, 0.5) | -49.4"]}, "path_PBEsol_strain_percent_and_stress_GPa": "0.0 0.0; 1.4 0.72; 3.5 1.76; 7.0 3.19; 10.5 3.99; 14.0 4.37; 17.5 4.63; 21.0 4.8; 22.8 4.7; 24.5 4.47", "path_RPBE_strain_percent_and_stress_GPa": "0.0 0.0; 1.4 0.55; 3.5 1.35; 7.0 2.36; 10.5 2.86; 14.0 3.17; 17.5 3.48; 19.2 3.63; 20.1 3.68; 21.0 3.69; 22.8 3.65; 24.5 3.45", "at_the_highest_stress_r2SCAN": {"space_group": "C2/m (12)", "stresses_xx_yy_zz_yz_xz_xy_GPa_tension_positive": [0.0, 0.0, 0.0, 0.0, 4.04, 0.0], "bonds_in_the_cell_with_their_lengths_unstrained_and_here_ang": ["2 Pt–Pt: 2.79 to 2.99", "1 Pt–Pt: 2.79 to 2.75", "1 Pt–Pt: 2.79 to 2.73", "2 Pt–Pt: 2.79 to 2.71"], "structure": {"cell_ang": [[-1.074, -2.1, 1.343], [1.659, -2.1, 1.343], [0.585, 0.0, 2.686]], "atoms_ang": ["Pt 0.000 0.000 0.000"]}}, "notes_on_the_results": {"doubts": ["Pt's strength depends on the smearing. In a test of one shear in PBEsol, raising that from 0.2 to 0.35 eV raised the peak by 14%."]}, "run_times": ["r²SCAN relaxation of the crystal, in VASP (1 atoms): 177 s on 16 vCPUs (AMD EPYC).", "r²SCAN relaxations along the path, in VASP, 4 runs (1 atoms): 535 to 1,444 s each on 16 vCPUs (AMD EPYC).", "r²SCAN single point at the peak, and a trial of moments, in VASP (1 atoms): 1,189 s on 16 vCPUs (AMD EPYC).", "r²SCAN phonons and stiffness of the unstrained crystal, in VASP (32 atoms): 3,507 s on 32 vCPUs (AMD EPYC).", "r²SCAN phonons and stiffness of the strained crystal, in VASP, 4 runs (32 atoms): 11,021 to 14,073 s each on 32 vCPUs (AMD EPYC, Intel Xeon).", "PBEsol relaxation of the crystal, in VASP (1 atoms): 25 s on 16 vCPUs (AMD EPYC).", "PBEsol relaxations along the path, in VASP (1 atoms): 848 s on 16 vCPUs (AMD EPYC).", "RPBE relaxation of the crystal, in VASP (1 atoms): 25 s on 16 vCPUs (AMD EPYC).", "RPBE relaxations along the path, in VASP, 2 runs (1 atoms): 102 to 965 s each on 16 vCPUs (AMD EPYC)."]}